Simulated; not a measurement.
{"formula": "LiRhP2O7", "space_group": "P2_1", "property": "orbital make-up of the electronic states", "method": {"name": "r²SCAN, with Löwdin's projections of the states", "program": "our DFT code", "known_error": "In our tests on 61 crystals, our DFT code and VASP agreed within 0.05 eV on a centre and 1 point on a share nine times in ten, but another choice of orbitals often changes a share by 10 to 60% of itself, and typically moves a centre by 0.1 eV, or by 0.3 for an early metal's d and 0.7 for a metal's p."}, "notes": ["Our DFT code projects the states on free atoms' orbitals, made orthogonal by Löwdin's method, and our own script averages over energy, so counts and shares are approximate.", "A shell's centre is the mean energy of the middle 80% of its filled states, over all its element's atoms, and its marks are the means around their 10% and 90% points. Its count includes its share of the bonds, so a formally empty shell has one too.", "Energies are from the valence-band top, and states are counted down to −12 eV. A shell may have gaps between its marks, so its centre is a mean and needn't be a level. Weight in a distant band can pull a mark far out, and the centre too.", "The shares of the highest filled and the lowest empty state are means over any states that are degenerate with them. Those within 0.3 eV can differ, since a flatter band nearby can outweigh that state.", "The rest of the states lies in shells that aren't named, such as most elements' outer s, or in no orbital, as between the atoms. Most metals' empty p shells aren't projected on, so their neighbours' counts and shares take in part of that weight.", "The remaining notes are on the crystal's structure and ground state.", "In our tests on compounds of Rh, Ir, Pd, Pt or Au with oxygen or a halogen, the gap in r²SCAN was typically 30 to 50% narrower than HSE06's, which may itself be too wide."], "caution": "Some of these results are doubtful; see the notes after them.", "structure": {"cell": {"a": 4.786, "b": 8.089, "c": 6.989, "beta": 108.57}, "sites": [["Li", "2a", 0.18, 0, 0.1803], ["Rh", "2a", 0.2141, 0.6356, 0.2237], ["P", "2a", 0.2076, 0.9205, 0.5865], ["P", "2a", 0.4029, 0.3157, 0.024], ["O", "2a", 0.0692, 0.449, 0.3571], ["O", "2a", 0.1306, 0.8328, 0.384], ["O", "2a", 0.1965, 0.1678, 0.9823], ["O", "2a", 0.2423, 0.4811, 0.0033], ["O", "2a", 0.3807, 0.0786, 0.5851], ["O", "2a", 0.3894, 0.8219, 0.1011], ["O", "2a", 0.4106, 0.7897, 0.7448]], "relaxed_in": "r²SCAN", "starting_structure": "a guess, made by putting other elements into another crystal's structure, and relaxing or resizing it with learned potentials"}, "values": {"filled_shells": {"Rh 4d": {"electrons_per_atom": 7.2, "centre_eV": -2.01, "lower_mark_eV": -6.8, "upper_mark_eV": -0.1}, "P 3p": {"electrons_per_atom": 1.1, "centre_eV": -6.76, "lower_mark_eV": -10.0, "upper_mark_eV": -3.3}, "O 2p": {"electrons_per_atom": 5.0, "centre_eV": -4.48, "lower_mark_eV": -8.2, "upper_mark_eV": -1.9}}, "shares_within_0.3_eV_of_the_valence_band_top_percent": {"Rh 4d": 62, "O 2p": 35, "P 3p": 1, "the rest": 2}, "shares_within_0.3_eV_of_the_conduction_band_bottom_percent": {"Rh 4d": 63, "O 2p": 21, "P 3p": 4, "the rest": 12}, "shares_of_the_highest_filled_state_percent": {"Rh 4d": 57, "O 2p": 41, "the rest": 2}, "shares_of_the_lowest_empty_state_percent": {"Rh 4d": 65, "O 2p": 17, "P 3p": 4, "the rest": 14}}, "ground_state": {"method": "r²SCAN", "program": "our DFT code", "energy_above_hull_meV_per_atom": 0, "magnetic_order": "none"}, "notes_on_the_results": {"notes": ["What a shell has below the lowest energy that is counted, as in the 2s bands of N, O and F, is left out, so its count can be short. That limit may run through a band here, so the marks and centres of P 3p may depend on it."]}, "run_times": {"this_property": ["Our DFT code, r²SCAN single point with density of states (22 atoms, 72 k-points, 756-point k-mesh for the density of states): 2.3 min on 16 vCPUs (Intel Xeon)."]}}